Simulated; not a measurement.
{"property": "binding of a point defect to a dislocation", "host": "W", "host_structure": "bcc", "dislocation": "1/2⟨111⟩ screw dislocation", "burgers_vector": "1/2⟨111⟩, 2.73 Å long", "line": "⟨111⟩", "defect": "Ni in place of W", "series": ["Substitutes for W, and its vacancy, at the 1/2⟨111⟩ screw dislocation in W, by defect", "Ni in place of W at the dislocations of W, by dislocation", "Substitutional Ni at the 1/2⟨111⟩ screw dislocation in bcc elements, by host"], "definition": "The defect's energy in the perfect crystal less that at its best place found at the core, each over the same cell without it, so that a positive value means attraction. The defect is defined by the atoms added and removed, and may take any shape.", "cell": "A periodic cell of 693 atoms, 8.2 Å long along the line, has two straight dislocations of opposite sign. Each lies 24 Å from the nearest other, and the cell was strained to cancel its mean normal stresses across the line, which leaves shear stresses of up to 0.2 GPa. One dislocation takes the defect.", "method": "Plane-wave PAW DFT in our DFT code, at 0 K, with no vibrations or spin–orbit coupling. Every run has a cutoff of 330 eV (the middle of its fade, and below the program's default for many elements), with our DFT code's larger frozen core for W, and Gaussian smearing of 0.25 eV. PBEsol relaxed the structures, at its own lattice. The values in r²SCAN and RPBE are single points on those, scaled to each one's own volume. Each supercell's energy follows our DFT code's search for lower electronic states, magnetic ones included. The reference is a perfect supercell of 216 atoms with the same length along the line. Forces are under 0.02 eV/Å, with the atoms over 11 Å across the line from the defect held, on a 1×1×2 k-mesh that is shifted by a quarter step. Half-shifted meshes of 2×2×8 and 3×3×8 in the two cells, run from the same moments with no new search, change PBEsol's binding by -0.06 eV, which is added to each method's value. They also decide between places within 0.08 eV.", "search": "At the core the learned potential PET-OMat made 22 relaxations, from unlike sites and from random leaps. DFT relaxed 5 structures: the lowest of those and some sites picked for their strain or bonding. The perfect crystal was searched likewise, with 1 in DFT.", "known_errors": "This kind of calculation narrowly missed its check against measurements. r²SCAN gave 9 of 13 bindings within a factor of 1.5 (median error 18%), while H in Al, N in Fe, O in Ta and Ag in Al were 36 to 70% too weak. Differences between like cases had 13 of 16 signs right, but a median error of 53%, where 50% was allowed. That covers only the hosts Al, Fe, Ni, Cu, Ag, Ta and W. In a test with embedded-atom potentials, this cell bound a vacancy 0% more strongly in W and 6% more strongly in Fe than a cell over twice as wide. In 5 DFT repeats, a line at least half as long again changed the binding by 0.015 eV (3%) on average. In 11 random cases, a search twice as wide and from another seed changed none by over 0.03 eV (3%). On nine bindings in Al, Cu, Mo and W, eight of them in smaller cells, r²SCAN in VASP differed by 0.012 eV (2%) on average, and by at most 0.035 eV (9%). On 27 in Al, Nb and Ta it differed by 0.029 eV (4%) on average, and most for Fe, whose moments differed too: by 0.12 eV (14%) in Ta, and by 0.23 eV in Nb, where our DFT code found no binding. In 58 tests of r²SCAN, PBEsol and RPBE on small cells, these settings gave forces within 0.5% of those at 600 eV with the default cores.", "binding_energy_eV": {"PBEsol": 1.09, "r²SCAN": 1.07, "RPBE": 0.99}, "agreement": "All find attraction. They span 0.10 eV, or 10% of their mean size.", "by_place": {"about": "PBEsol's binding at each unlike place that it relaxed, on the relaxations' mesh, plus the finer meshes' change of the best place's binding. So the other rows can be 0.1 eV off.", "columns": ["x from the core's middle (Å)", "y", "the clean site's volume (% over the crystal's)", "nearest atoms", "binding (eV)"], "rows": [[-0.1, 1.6, 3.4, "11 W at 2.59–3.11 Å", 1.09], [2.8, 1.5, 1.4, "12 W at 2.56–3.07 Å", 0.84], [-12.9, -12.0, 0.1, "14 W at 2.70–3.15 Å", 0.0, "between the dislocations"], [-14.2, -9.7, 0.1, "14 W at 2.70–3.16 Å", 0.0]]}, "structures_in_PBEsol": {"about": "Of the main states. Atoms are given in Å from the guest, with z along the line, and at the core y normal to {110}. The crystal's nearest neighbours are 2.73 Å apart. A Löwdin charge depends on its basis, and suits only a comparison of the two places.", "clean_core": {"atoms_unlike_the_crystal's_by_common_neighbour_analysis_in_2.73_ang_of_line": {"other": 3}}, "at_the_core": {"ang_from_the_core's_middle": 1.6, "clean_site's_Voronoi_volume_percent_over_the_crystal's": 3.4, "nearest_atoms": "11 W at 2.59–3.11 Å", "ang_off_its_site": 0.31, "host_atoms_that_moved_over_0.3_bonds": 0, "Lowdin_charge_e": 0.45, "moment_added_to_the_cell_muB": 0.0, "atoms": ["Ni 0.00 0.00 0.00", "W -2.51 -0.12 -0.62", "W -1.25 2.09 0.90", "W 2.66 -0.15 0.01", "W 0.05 -0.11 2.67", "W 0.08 -0.17 -2.67", "W 1.37 -2.34 0.53", "W 1.36 2.05 1.38", "W 1.39 2.06 -1.34", "W -1.17 -2.33 -1.11", "W -1.21 2.08 -1.82", "W -1.21 -2.37 1.60", "W -2.55 -0.14 2.10", "W 1.45 -2.46 -2.23", "W 2.76 -0.17 -2.71", "W 2.74 -0.15 2.77"]}, "in_the_perfect_crystal": {"nearest_atoms": "14 W at 2.71–3.13 Å", "ang_off_its_site": 0.01, "host_atoms_that_moved_over_0.3_bonds": 0, "Lowdin_charge_e": 0.48, "moment_added_to_the_cell_muB": 0.0, "atoms": ["Ni 0.00 0.00 0.00", "W -1.28 -2.21 0.91", "W 1.29 -2.21 -0.90", "W -2.56 0.01 -0.90", "W 0.00 0.02 -2.72", "W 2.57 0.01 0.91", "W 0.00 0.01 2.73", "W 1.29 2.23 -0.90", "W -1.28 2.24 0.91", "W -1.27 -2.19 -1.80", "W 1.27 -2.19 1.80", "W -2.54 0.01 1.81", "W 2.55 0.01 -1.80", "W -1.27 2.22 -1.80", "W 1.27 2.22 1.81"]}}, "run_times": ["PBEsol relaxation of the host alone in the dipole's cell, with a search for lower electronic states, in our DFT code (693 atoms): 180 s on one H200.", "a search of a defect's sites and shapes, with the learned potential PET-OMat, 2 runs (216 to 693 atoms): 37 to 89 s each on 16 vCPUs (AMD EPYC).", "PBEsol relaxation of the defect in the dipole's cell, with a search for lower electronic states, in our DFT code, 5 runs (693 atoms): 176 to 210 s each on one H100.", "PBEsol single point of the host alone in the dipole's cell, on a finer mesh, in our DFT code (693 atoms): 131 s on one H100.", "PBEsol single point of the defect in the dipole's cell, on a finer mesh, in our DFT code (693 atoms): 224 s on one H100.", "r²SCAN single point of the defect in the dipole's cell, with a search for lower electronic states, in our DFT code (693 atoms): 276 s on one H100.", "r²SCAN single point of the host alone in the dipole's cell, with a search for lower electronic states, in our DFT code (693 atoms): 254 s on one H200.", "RPBE single point of the defect in the dipole's cell, with a search for lower electronic states, in our DFT code (693 atoms): 149 s on one H100.", "RPBE single point of the host alone in the dipole's cell, with a search for lower electronic states, in our DFT code (693 atoms): 140 s on one H200.", "PBEsol relaxation of the host alone in the perfect supercell, with a search for lower electronic states, in our DFT code (216 atoms): 1,036 s on 8 vCPUs (AMD EPYC).", "PBEsol relaxation of the defect in the perfect supercell, with a search for lower electronic states, in our DFT code (216 atoms): 1,538 s on 8 vCPUs (Intel Xeon).", "PBEsol single point of the host alone in the perfect supercell, on a finer mesh, in our DFT code (216 atoms): 25 s on one H200.", "PBEsol single point of the defect in the perfect supercell, on a finer mesh, in our DFT code (216 atoms): 26 s on one H100.", "r²SCAN single point of the defect in the perfect supercell, with a search for lower electronic states, in our DFT code (216 atoms): 32 s on one H100.", "r²SCAN single point of the host alone in the perfect supercell, with a search for lower electronic states, in our DFT code (216 atoms): 1,299 s on 8 vCPUs (AMD EPYC).", "RPBE single point of the defect in the perfect supercell, with a search for lower electronic states, in our DFT code (216 atoms): 20 s on one H100.", "RPBE single point of the host alone in the perfect supercell, with a search for lower electronic states, in our DFT code (216 atoms): 767 s on 8 vCPUs (AMD EPYC)."]}